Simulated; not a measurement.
{"title": "Diffusion of Ti through NiSi₂, as an interstitial", "series": ["Guests in NiSi₂, between the sites", "Ti in silicides, between the sites"], "method": "Plane-wave PAW DFT in our DFT code, in a neutral periodic cell of the ideal crystal, of fixed size, at 0 K, with no zero-point energy or spin–orbit coupling. The learned potentials PET-MAD-S 1.6 and PET-OMat-S 1.0 proposed starting structures, and give none of the values. r²SCAN relaxed them with quicker settings: a 2×2×2 k-mesh, a smearing of 0.2 eV, coarser grids, larger cores for a host's late metals, and plane waves that fade out around 390 eV. r²SCAN's energies are single points at those structures, on a 5×5×5 mesh (interpolated from a coarser one) with that cutoff at 510 eV and a search for lower electronic and magnetic states, and are extrapolated from a smearing of 0.1 eV to none. PBEsol, RPBE and optB86b-vdW gave single points on the coarse mesh, with spin only where r²SCAN has moments and with those structures stretched to each one's own lattice, and take r²SCAN's correction for the mesh.", "search": "As the barrier was high, each potential led a search of its own. In the one that is kept, the potential found 32 forms and tried 150 paths between them. Over both, r²SCAN made 60 relaxations, screened the saddles that could matter by single points, and made 28 climbing-image elastic bands, from bent starts. No saddle's vibrations were calculated. The search lets the guest push out a host atom that stays near, but adds no other defect to the ideal crystal. This is diffusion through the perfect lattice, while in a real film grain boundaries are often much faster.", "definitions": "The migration barrier is the highest saddle of the lowest path found on which the guest can travel without end, over the defect's lowest form. The highest saddle over the guest's own element is the solution energy plus the barrier. The guest comes from hexagonal close-packed Ti. A relaxation volume is by how much the defect would swell a free crystal, and directions are on the conventional cell's three axes.", "known_errors": "Interstitials' barriers in compounds haven't been checked against measurements. In tests, a final mesh 1.6 times as dense moved 9 barriers by 0.01 eV on average (0.4% of their size, and 0.03 eV at most), and 21 vacancies' formation energies by 0.03 eV on average (1.4% of their size, and 0.13 eV at most). Cells of twice the size moved 14 barriers by 0.09 eV on average (3.0% of their size, and 0.39 eV at most), and 12 vacancies' formation energies by 0.07 eV on average (2.3% of their size, and 0.29 eV at most). VASP in our DFT code's place moved 7 barriers by 0.01 eV on average (0.3% of their size, and 0.02 eV at most), and 4 vacancies' formation energies by 0.01 eV on average (0.3% of their size, and 0.02 eV at most). The search can miss a lower path or form. Of 53 routes that a test searched again, twice as hard and with other potentials, 4 ended with a saddle or a resting form over 0.1 eV lower, and 2 with one that much higher, by up to 23% of the barrier. ", "host": {"name": "NiSi₂", "structure": "fluorite", "space_group": "Fm-3m (225)", "r²SCAN lattice constants, Å": [5.386, 5.386, 5.386], "r²SCAN bulk modulus, GPa": 161, "supercell": "192 sites, at least 15.23 Å from their images", "formation energy, eV per atom": {"r²SCAN": -0.35, "PBEsol": -0.45, "RPBE": -0.31, "optB86b-vdW": -0.33}, "r²SCAN mean Bader charges, e": {"Ni": -0.97, "Si": 0.49}, "r²SCAN chemical potentials, in eV from the pure elements'": {"Ni-rich (where Si vacancies cost nothing)": {"Ni": -0.71, "Si": -0.17}, "Si-rich": {"Ni": -1.05, "Si": 0.0}}}, "values": {"migration barrier, eV": {"r²SCAN": 4.97, "PBEsol": 4.85, "RPBE": 4.33, "optB86b-vdW": 4.57}, "solution energy, eV": {"r²SCAN": -0.41, "PBEsol": -0.72, "RPBE": -0.54, "optB86b-vdW": -0.65}, "highest saddle over the guest's own element, eV": {"r²SCAN": 4.57, "PBEsol": 4.12, "RPBE": 3.79, "optB86b-vdW": 3.92}, "directions": "That barrier is for travel in all three dimensions.", "agreement": "r²SCAN, PBEsol, RPBE and optB86b-vdW put the migration barrier from 4.33 to 4.97 eV, a spread of 13% of r²SCAN's value."}, "rates": {"about": "Each is log₁₀ of a rate in s⁻¹, as ν exp(−E/kT) with that functional's energy. ν is 6.1 THz, the frequency in a sine-shaped well of the limiting hop's r²SCAN height, length and mass. That leaves out the entropy and the number of equivalent hops, which can add two or more decades, and an error of 0.1 eV is 0.75 decades at 400 °C.", "one interstitial's passages over the highest saddle": {"100 °C": {"r²SCAN": -54.4, "PBEsol": -52.7, "RPBE": -45.7, "optB86b-vdW": -48.9}, "400 °C": {"r²SCAN": -24.4, "PBEsol": -23.5, "RPBE": -19.7, "optB86b-vdW": -21.4}, "800 °C": {"r²SCAN": -10.6, "PBEsol": -10.0, "RPBE": -7.6, "optB86b-vdW": -8.7}}}, "the lowest form, in r²SCAN": {"form": "The guest lies off the sites, 2.33 Å from the nearest.", "guest's nearest atoms' distances, Å": {"Si": [2.46, 2.46, 2.46, 2.46, 2.46, 2.46, 2.46, 2.46], "Ni": [2.79, 2.79, 2.79, 2.79, 2.79, 2.79]}, "guest's Bader charge, e": 1.08, "guest's Bader volume, Å³": 8.6, "guest's moment, μB": 0.0, "relaxation volume, Å³": 12.9, "atoms around the guest (x y z from it, Å)": "Si -1.42 -1.42 -1.42; Si -1.42 -1.42 1.42; Si 1.42 -1.42 1.42; Si 1.42 1.42 1.42; Si -1.42 1.42 -1.42; Si 1.42 -1.42 -1.42; Si -1.42 1.42 1.42; Si 1.42 1.42 -1.42; Ni 0.00 2.79 0.00; Ni 0.00 0.00 2.79; Ni 2.79 0.00 0.00; Ni -2.79 0.00 0.00; Ni 0.00 0.00 -2.79; Ni 0.00 -2.79 0.00"}, "the highest saddle, in r²SCAN": {"on a hop in which": "the guest moves 2.24 Å", "guest's nearest atoms' distances, Å": {"Si": [2.36, 2.39, 2.41, 2.53, 2.85], "Ni": [2.55, 2.56, 2.94]}, "guest's Bader charge, e": 1.23, "guest's Bader volume, Å³": 10.3, "guest's moment, μB": 0.0, "relaxation volume, Å³": 22.9, "atoms around the guest (x y z from it, Å)": "Si 0.82 0.66 -2.11; Si -0.95 2.14 -0.45; Si 2.15 -0.99 -0.42; Si -0.78 -0.79 2.27; Ni 0.71 -2.22 1.03; Ni -2.24 0.69 1.03; Si 2.03 1.97 -0.33; Ni -2.34 0.54 -1.70; Si -0.78 1.95 2.32; Si 1.97 -0.79 2.32; Si -0.75 -0.78 -3.10; Si -0.71 -3.34 -0.39; Ni -2.10 -2.09 -1.76; Ni 0.56 3.28 0.94"}, "path": {"about": "Energies here are r²SCAN's with the quicker settings, over form A, which is the lowest with the final ones. These hops can be repeated without end, and each round advances the guest by 3.81 Å along [1 0 1] on average.", "forms": {"A": {"energy, eV": 0.0, "form": "The guest lies off the sites, 2.33 Å from the nearest."}, "B": {"energy, eV": 3.06, "form": "The guest lies off the sites, 2.3 Å from the nearest. Empty or shared site: Ni (2.7 Å from the guest). An atom of Ni (4.0 Å from the guest) lies off the sites, 2.28 Å from an atom of Si."}, "C": {"energy, eV": 3.13, "form": "The guest lies off the sites, 2.2 Å from the nearest. Empty or shared site: Si (2.3 Å from the guest). An atom of Si (2.5 Å from the guest) stands on a site of Ni. An atom of Ni (4.0 Å from the guest) lies off the sites, 2.25 Å from an atom of Si."}, "D": {"energy, eV": 3.18, "form": "The guest is on a site of Si, 0.09 Å from its centre. An atom of Si (2.5 Å from the guest) stands on a site of Ni. An atom of Ni (2.7 Å from the guest) lies off the sites, 2.23 Å from an atom of Si."}}, "hops": [{"from": "A", "to": "B", "in which": "an atom of Ni moves 2.92 Å", "top, eV": 3.4}, {"from": "B", "to": "C", "in which": "an atom of Si moves 2.31 Å", "top, eV": 3.97}, {"from": "C", "to": "D", "in which": "the guest moves 2.24 Å", "top, eV": 4.97}, {"from": "D", "to": "C", "in which": "the guest moves 2.24 Å", "top, eV": 4.97}, {"from": "C", "to": "B", "in which": "an atom of Si moves 2.31 Å", "top, eV": 3.97}, {"from": "B", "to": "A", "in which": "an atom of Ni moves 2.92 Å", "top, eV": 3.4}]}, "run_times": ["r²SCAN relaxation of the perfect supercell, in our DFT code (192 atoms): 103 s on 16 vCPUs (AMD EPYC).", "r²SCAN single points at the full cutoff, on the fine mesh with a search for lower electronic states, and on the coarse mesh, in our DFT code, 3 runs (192 to 193 atoms): 70 to 97 s each on one H100.", "single points in PBEsol, RPBE, optB86b-vdW, in our DFT code, 2 runs (192 to 193 atoms): 13 to 42 s each on one H100.", "relaxations of a reference crystal or molecule in each functional, in our DFT code, 8 runs (1 to 8 atoms): 6 to 19 s each on 8 vCPUs (AMD EPYC).", "a search for forms and paths with the learned potential PET-MAD-S 1.6, which only proposes structures, 2 runs (193 atoms): 4,102 to 5,499 s each on 16 vCPUs (Intel Xeon).", "a stretch of the search for the lowest path, which is many r²SCAN relaxations and elastic bands, in our DFT code, 2 runs (193 atoms): 428 to 867 s each on one H100.", "a search for forms and paths with the learned potential PET-OMat-S 1.0, which only proposes structures (193 atoms): 3,490 s on 8 vCPUs (AMD EPYC)."]}